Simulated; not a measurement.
{"film": "amorphous Ga–Zn oxide (Ga:Zn = 1:1)", "defect": "an oxygen vacancy", "series": "Oxygen vacancies in amorphous Ga–Zn oxide (Ga:Zn = 1:1), from site to site", "method": "Plane-wave PAW DFT in our DFT code, at the one k-point (¼, ¼, ¼) and at the film's own fixed lattice. r²SCAN found the structures, with the middle of a smooth cutoff at 330 eV in the searches and then at 540 eV. HSE06, DD-PBE0 and HISS are single points at those structures, at 510 eV. DD-PBE0 has 1/ε∞ = 0.306 of exact exchange, by the film's calculated ε∞, and HISS is a double range-separated hybrid. An even number of electrons was relaxed without spin, and then tested for a lower magnetic state in r²SCAN, but in the hybrids only at saddles with a narrow gap. \"HSE06, relaxed\" is no single point, but has each structure converged again in HSE06. At each charge DFT relaxed starting structures about the site, and for a full shell that stayed there a learned potential proposed more. The lowest form at the site was taken, which needn't be the lowest in the cell. Where hops were searched, it then settled, step by step, into any lower minimum that it reaches with its electrons kept, either over less than 0.2 eV or, if that minimum is no hop away, by a way no higher than its lowest hop. Values are for the settled form unless they say otherwise. A vacancy lies at that O site of the perfect film which is left over when all O are matched to those by the least movement, so it can move while trapped electrons stay on some of the same metals. An ionised one often settles at another site, and its main level then includes that move. Annealing, which wasn't done, would let an ionised one find lower sites and the glass close up further about it, and so raise its levels. A hop moves an O or H by over 1.5 Å to another site, or changes what an H is bonded to. It keeps any trapped electrons at every minimum and saddle on its way, and in r²SCAN has a barrier back of at least 0.15 eV. Its barrier is r²SCAN's highest saddle over the start, with no zero-point energy or correction for images. Where it has several, those within 0.1 eV of that one were tested too, and some lower ones, as where its prefactor is large. Its rate adds the waiting time over any of them that lengthens the wait by a quarter or more in some method. An untested one may still be the slowest. A rate is along that one way, and counts no time in any minimum but the start. A hop's end may fall further. A single hop may be undone, so these aren't the activation energies of diffusion. Climbing-image nudged elastic bands (NEBs) ran towards the likeliest neighbouring minima. A saddle was sought at each hump, and any that converged was relaxed down both sides, until saddles, or NEBs with no hump, joined the two ends, or a few rounds had run. The lowest hops found are given, with each sort of end in turn. Rates are from harmonic transition-state theory with quantum modes and no thermal expansion, times Skodje and Truhlar's tunnelling factor for a parabolic barrier. A prefactor is one saddle's rate divided by exp(−barrier/kT), so it includes the zero-point energy, which the barrier leaves out. Every method's rate has r²SCAN's prefactor, in which any other mode within 15 cm⁻¹ of zero counts as 15. The modes are the whole cell's, at the lower cutoff. Structures and charges are r²SCAN's. In, Ga and Zn count as bonded to O within 2.65, 2.35 and 2.5 Å, and to H within 2.45, 2.2 and 2.25. A bond to O is broken or made if it passes that by 0.15 Å on both sides. Coordinates are in Å from the O, the vacant site, the H or the middle of two H.", "film's_making": "The film is modelled by 8 cubic, periodic and stoichiometric cells of 162 atoms, with no surface and no hydrogen of their own. A learned potential cooled each from a melt, at 10 K/ps from 1,900 to 700 K, at no pressure. r²SCAN relaxed the cells to zero pressure, though a cube keeps a shear stress of about 1 GPa, and aged them: it put a vacancy (neutral, and +2) or a proton at each O, or a hydride beside each metal atom, relaxed, undid that and relaxed again, and kept any form that was over 0.04 eV lower with no O–O or metal–metal bond. A wider search can still find lower ones. A sputtered or ALD film isn't made so, and its structure may differ.", "known_errors": "At 34 sites r²SCAN's search was repeated with twice the effort and another seed. Of their 50 lowest barriers, 37 stayed within 0.05 eV. The rest moved by a median of 24%, and three several-fold, mostly as the defect began in another form. At the full cutoff and with opposite finite differences, 12 hops' r²SCAN prefactors moved by 0.08 of a decade (root mean square; 20%), but the harmonic approximation itself wasn't tested. Converged again in cells eight times as large, in r²SCAN at the lower cutoff, 61 barriers moved by 0.10 eV (root mean square; 12% of their mean), and most where the defect rearranges the film widely. Nine more had saddles whose filled level lay over r²SCAN's conduction edge or within 0.3 eV of it, and at least four of those ionised. Even with their electrons kept at the defect, the nine fell by 25% on average (17% in HSE06 at those structures), and two by over 75%. At the same structures, 31 r²SCAN barriers differed in VASP by 0.05 eV (root mean square; 6%). Against the RPA at the same structures, 36 barriers of defects with H were on average 12% lower in r²SCAN, and 7 to 8% in HSE06 and DD-PBE0, while HISS's scattered by 12%. For 24 of bare vacancies, the root mean square difference was 5% in HSE06 and DD-PBE0, 10% in r²SCAN and 14% in HISS. ", "lab_check": "We found no measured barrier or rate that is known to be this defect's, so these values are unchecked. Models of films' anneals and transistors' drift that were built on like calculations have missed their tests against measurements.", "cell": {"atoms": "Ga36 Zn36 O90", "side_Å": 12.7, "film's_density_g/cm³": 5.17}, "site": "cell 5, site 79 (Ga3), an O that was chosen at random, apart from its cell's others", "charges": [{"charge": "+2", "start": {"vacant_O_site_in_the_perfect_film,_which_isn't_the_chosen_one": {"its_metals_(and_how_many_O_each_has)": "Ga at 1.89 Å (4 O), Ga at 1.90 Å (4 O), Ga at 1.91 Å (4 O)", "Bader_charge_e": -1.32, "electron's_potential_energy_over_the_mean_at_O_eV": -0.4}}, "search": "24 relaxations at neighbouring places, 90 NEBs and 93 saddles", "hops": [{"hop": "the vacancy moves", "saddles_on_the_way": 3, "film's_change": {"furthest_move": "O by 1.87 Å", "move_over_0.5_Å": "8 O, 3 Zn and 2 Ga", "bonds_broken": "1 Ga–O and 4 Zn–O", "bonds_made": "3 Ga–O and 6 Zn–O"}, "saddle": {"its_unstable_mode_moves_most": "O", "moving_O's_metals": "Ga at 1.79 Å (4 O), Ga at 1.81 Å (4 O)", "atoms_within_3.5_Å_of_the_moving_O_xyz": "O 0.00 0.00 0.00; Ga 0.73 0.46 1.57; Ga -1.54 0.58 -0.76; Zn 0.64 -0.45 -2.61; O -0.95 0.57 -2.56; O 2.54 0.70 1.13; O 0.08 -0.89 2.83; O -2.23 2.09 -0.05; O -2.75 -0.77 -1.22; O 2.43 0.20 -1.99; O -0.06 1.75 2.61; Ga 3.23 -0.27 -0.34; Ga -1.00 -2.24 2.25; O -0.02 -3.17 1.10; Zn 1.94 2.05 -1.81", "imaginary_wavenumber_cm⁻¹": 48}, "end": {"metals_about_the_emptied_site": "GaZn2"}, "end_over_the_start_eV": {"r²SCAN": -0.11, "HSE06": -0.05, "DD-PBE0": -0.01, "HISS": 0.11, "HSE06, relaxed": -0.04}, "barrier_eV": {"r²SCAN": 0.54, "HSE06": 0.61, "DD-PBE0": 0.66, "HISS": 0.81, "HSE06, relaxed": 0.61}, "barrier's_range_across_methods": {"eV": 0.27, "percent_of_their_mean": 41}, "zero-point_change_eV": -0.06, "rates": {"100 °C": {"prefactor_THz": 8.4, "log10_of_the_rate_per_second": {"r²SCAN": 5.6, "HSE06": 4.7, "DD-PBE0": 4.0, "HISS": 2.0, "HSE06, relaxed": 4.7}, "range_in_decades": 3.6}, "250 °C": {"prefactor_THz": 6.4, "log10_of_the_rate_per_second": {"r²SCAN": 7.6, "HSE06": 6.9, "DD-PBE0": 6.5, "HISS": 5.0, "HSE06, relaxed": 6.9}, "range_in_decades": 2.6}, "400 °C": {"prefactor_THz": 5.7, "log10_of_the_rate_per_second": {"r²SCAN": 8.7, "HSE06": 8.2, "DD-PBE0": 7.8, "HISS": 6.7, "HSE06, relaxed": 8.2}, "range_in_decades": 2.0}}}, {"hop": "the vacancy moves", "saddles_on_the_way": 4, "at_the_highest": "a rearrangement on the way", "film's_change": {"furthest_move": "O by 2.02 Å", "move_over_0.5_Å": "4 O, 4 Zn and 1 Ga", "bonds_broken": "1 Ga–O and 5 Zn–O", "bonds_made": "3 Ga–O and 7 Zn–O"}, "saddle": {"its_unstable_mode_moves_most": "Ga", "moving_O's_metals": "Ga at 1.78 Å (4 O), Ga at 1.86 Å (4 O)", "atoms_within_3.5_Å_of_the_moving_O_xyz": "O 0.00 0.00 0.00; Ga 0.00 0.50 1.71; Ga -1.36 0.42 -1.20; Ga 0.77 -1.64 -1.57; O -0.55 -0.68 -2.39; O 1.73 0.13 2.24; O -2.81 -0.23 -0.31; O 2.48 -1.31 -1.07; O -0.69 2.20 1.98; O -1.07 2.06 -2.13; O -0.73 -0.42 3.18", "imaginary_wavenumber_cm⁻¹": 99}, "end": {"metals_about_the_emptied_site": "Ga2Zn2"}, "end_over_the_start_eV": {"r²SCAN": -0.41, "HSE06": -0.28, "DD-PBE0": -0.19, "HISS": 0.0, "HSE06, relaxed": -0.28}, "barrier_eV": {"r²SCAN": 0.67, "HSE06": 0.8, "DD-PBE0": 0.92, "HISS": 1.14, "HSE06, relaxed": 0.8}, "barrier's_range_across_methods": {"eV": 0.48, "percent_of_their_mean": 55}, "zero-point_change_eV": -0.09, "other_saddles_that_slow_it": [{"over_r²SCAN's_highest_eV": {"r²SCAN": 0.0, "HSE06": -0.07, "DD-PBE0": -0.14, "HISS": -0.26}, "imaginary_wavenumber_cm⁻¹": 91, "zero-point_change_eV": -0.05, "prefactor_THz": {"100 °C": 10.0, "250 °C": 8.2, "400 °C": 7.4}}, {"over_r²SCAN's_highest_eV": {"r²SCAN": -0.02, "HSE06": -0.07, "DD-PBE0": -0.09, "HISS": -0.12}, "imaginary_wavenumber_cm⁻¹": 152, "zero-point_change_eV": -0.09, "prefactor_THz": {"100 °C": 15.0, "250 °C": 9.9, "400 °C": 8.3}}], "rates": {"100 °C": {"prefactor_THz": 27.0, "log10_of_the_rate_per_second": {"r²SCAN": 3.7, "HSE06": 2.4, "DD-PBE0": 0.9, "HISS": -2.0, "HSE06, relaxed": 2.4}, "range_in_decades": 5.8}, "250 °C": {"prefactor_THz": 18.0, "log10_of_the_rate_per_second": {"r²SCAN": 6.2, "HSE06": 5.3, "DD-PBE0": 4.2, "HISS": 2.2, "HSE06, relaxed": 5.2}, "range_in_decades": 4.0}, "400 °C": {"prefactor_THz": 14.0, "log10_of_the_rate_per_second": {"r²SCAN": 7.5, "HSE06": 6.8, "DD-PBE0": 6.1, "HISS": 4.5, "HSE06, relaxed": 6.8}, "range_in_decades": 3.0}}, "notes": ["Its rates count the other saddles given too, while the barrier and the prefactor beside them are those of r²SCAN's highest alone. A height over it is from single points at both saddles, as the search left them, with spin tested only at a narrow gap. Relaxed HSE06 takes HSE06's."]}, {"hop": "the vacancy moves", "saddles_on_the_way": 3, "film's_change": {"furthest_move": "O by 2.09 Å", "move_over_0.5_Å": "9 O, 2 Ga and 3 Zn", "bonds_broken": "2 Ga–O and 6 Zn–O", "bonds_made": "3 Ga–O and 8 Zn–O"}, "saddle": {"its_unstable_mode_moves_most": "O", "moving_O's_metals": "Ga at 1.77 Å (3 O), Zn at 1.97 Å (4 O)", "atoms_within_3.5_Å_of_the_moving_O_xyz": "O 0.00 0.00 0.00; Ga 0.75 0.45 -1.54; Zn -1.57 0.79 0.89; Ga 2.09 0.27 1.63; O -1.29 2.52 0.00; Zn -1.42 -2.29 -0.89; O 2.38 -1.43 0.84; O 1.85 -0.85 -2.10; Zn 0.47 2.89 0.33; O 1.39 1.98 1.77; O -1.45 0.63 2.88; O 1.22 1.97 -2.41; O -2.73 -1.16 -1.68", "imaginary_wavenumber_cm⁻¹": 120}, "end": {"metals_about_the_emptied_site": "GaZn2"}, "end_over_the_start_eV": {"r²SCAN": 0.38, "HSE06": 0.44, "DD-PBE0": 0.46, "HISS": 0.57, "HSE06, relaxed": 0.45}, "barrier_eV": {"r²SCAN": 0.69, "HSE06": 0.81, "DD-PBE0": 0.9, "HISS": 1.1, "HSE06, relaxed": 0.81}, "barrier's_range_across_methods": {"eV": 0.42, "percent_of_their_mean": 49}, "zero-point_change_eV": -0.08, "other_saddles_that_slow_it": [{"over_r²SCAN's_highest_eV": {"r²SCAN": -0.02, "HSE06": -0.07, "DD-PBE0": -0.11, "HISS": -0.21}, "imaginary_wavenumber_cm⁻¹": 91, "zero-point_change_eV": -0.05, "prefactor_THz": {"100 °C": 10.0, "250 °C": 8.2, "400 °C": 7.4}}], "rates": {"100 °C": {"prefactor_THz": 4.7, "log10_of_the_rate_per_second": {"r²SCAN": 3.3, "HSE06": 1.8, "DD-PBE0": 0.6, "HISS": -2.2, "HSE06, relaxed": 1.7}, "range_in_decades": 5.5}, "250 °C": {"prefactor_THz": 3.2, "log10_of_the_rate_per_second": {"r²SCAN": 5.8, "HSE06": 4.7, "DD-PBE0": 3.9, "HISS": 1.9, "HSE06, relaxed": 4.7}, "range_in_decades": 3.9}, "400 °C": {"prefactor_THz": 2.7, "log10_of_the_rate_per_second": {"r²SCAN": 7.2, "HSE06": 6.3, "DD-PBE0": 5.7, "HISS": 4.2, "HSE06, relaxed": 6.3}, "range_in_decades": 3.0}}, "notes": ["Its rates count the other saddle given too, while the barrier and the prefactor beside them are those of r²SCAN's highest alone. A height over it is from single points at both saddles, as the search left them, with spin tested only at a narrow gap. Relaxed HSE06 takes HSE06's."]}]}, {"charge": "0", "start": {"vacant_O_site_in_the_perfect_film": {"its_metals_(and_how_many_O_each_has)": "Ga at 1.88 Å (4 O), Ga at 1.88 Å (4 O), Ga at 1.97 Å (5 O)", "Bader_charge_e": -1.31, "electron's_potential_energy_over_the_mean_at_O_eV": -0.64}, "trapped_electrons": {"of_the_highest_filled_level": "Ga with 3 O has 13% (and gains 0.62 e), Ga with 3 O has 12% (and gains 0.62 e)", "closest_of_those_metals": "Ga–Ga at 2.64 Å, against 3.27 in the perfect film"}}, "search": "13 relaxations at neighbouring places, 22 NEBs and 20 saddles", "hops": [{"hop": "the vacancy moves", "saddles_on_the_way": 1, "film's_change": {"furthest_move": "O by 2.11 Å", "move_over_0.5_Å": "4 O, 1 Zn and 1 Ga", "bonds_broken": "2 Ga–O and 7 Zn–O", "bonds_made": "2 Ga–O and 2 Zn–O"}, "saddle": {"its_unstable_mode_moves_most": "O", "moving_O's_metals": "Ga at 1.90 Å (3 O), Zn at 1.93 Å (3 O), Ga at 2.29 Å (4 O), Zn at 2.29 Å (4 O)", "atoms_within_3.5_Å_of_the_moving_O_xyz": "O 0.00 0.00 0.00; Ga 1.07 1.39 -0.71; Zn 1.35 -0.93 1.03; Ga -1.39 1.67 0.72; Zn -0.22 -1.55 -1.66; O 0.36 1.50 -2.46; O 1.61 -1.19 -2.13; O -2.91 0.64 0.24; O 0.62 -2.50 1.83; O -2.21 -2.19 0.66; O -2.04 -0.09 2.62; O 2.92 1.40 -0.92; O 3.12 -0.46 1.51", "imaginary_wavenumber_cm⁻¹": 114}, "end": {"trapped_electrons": {"of_the_highest_filled_level": "Ga with 3 O has 20% (and gains 0.59 e), Ga with 3 O has 17% (and gains 0.54 e)", "closest_of_those_metals": "Ga–Ga at 2.45 Å, against 3.12 in the perfect film"}, "metals_about_the_emptied_site": "GaZn3"}, "end_over_the_start_eV": {"r²SCAN": 0.94, "HSE06": 0.9, "DD-PBE0": 0.92, "HISS": 0.88, "HSE06, relaxed": 0.89}, "barrier_eV": {"r²SCAN": 1.27, "HSE06": 1.29, "DD-PBE0": 1.35, "HISS": 1.43, "HSE06, relaxed": 1.29}, "barrier's_range_across_methods": {"eV": 0.16, "percent_of_their_mean": 12}, "zero-point_change_eV": -0.01, "rates": {"100 °C": {"prefactor_THz": 27.0, "log10_of_the_rate_per_second": {"r²SCAN": -3.7, "HSE06": -4.0, "DD-PBE0": -4.8, "HISS": -5.8, "HSE06, relaxed": -3.9}, "range_in_decades": 2.1}, "250 °C": {"prefactor_THz": 28.0, "log10_of_the_rate_per_second": {"r²SCAN": 1.2, "HSE06": 1.0, "DD-PBE0": 0.4, "HISS": -0.3, "HSE06, relaxed": 1.0}, "range_in_decades": 1.5}, "400 °C": {"prefactor_THz": 28.0, "log10_of_the_rate_per_second": {"r²SCAN": 3.9, "HSE06": 3.8, "DD-PBE0": 3.3, "HISS": 2.8, "HSE06, relaxed": 3.8}, "range_in_decades": 1.2}}}]}], "note_on_the_runs": "A run of rough relaxations has up to four, with the time of all and the steps of the longest.", "run_times": ["rough r²SCAN relaxations of a search, in our DFT code, 13 runs (161 atoms): 124 to 994 s each on 4 vCPUs (AMD EPYC, Intel Xeon).", "rough r²SCAN bands, with their saddles and descents, in our DFT code, 78 runs (161 atoms): 120 to 7,721 s each on 4 vCPUs (AMD EPYC, Intel Xeon).", "rough r²SCAN bands, with their saddles and descents, in our DFT code, 34 runs (161 atoms): 67 to 1,835 s each on 8 vCPUs (AMD EPYC, AMD EPYC 9755, Intel Xeon).", "r²SCAN saddle search and single point, in our DFT code, 4 runs (161 atoms): 261 to 449 s each on 8 vCPUs (AMD EPYC, AMD EPYC 9755, Intel Xeon).", "single points in HSE06, DD-PBE0, HISS, with the search for lower states, in our DFT code, 8 runs (161 atoms): 36 to 70 s each on one H100.", "HSE06 saddle search and single point, in our DFT code, 4 runs (161 atoms): 23 to 41 s each on one H100.", "r²SCAN relaxation and single point, in our DFT code, 4 runs (161 atoms): 162 to 383 s each on 8 vCPUs (AMD EPYC, AMD EPYC 9755, Intel Xeon).", "HSE06 relaxation and single point, in our DFT code, 4 runs (161 atoms): 21 to 29 s each on one H100.", "the whole cell's rough r²SCAN force constants, by finite differences, in our DFT code, 7 runs (161 atoms): 143 to 222 s each on one H100.", "the whole cell's rough r²SCAN force constants, by finite differences, in our DFT code, with no result as it stopped with an error: 3 s on one H100.", "the whole cell's rough r²SCAN force constants, by finite differences, in our DFT code (161 atoms): 7,030 s on 16 vCPUs (Intel Xeon).", "single points in r²SCAN, HSE06, DD-PBE0, HISS, with the search for lower states, in our DFT code, 4 runs (161 atoms): 39 to 51 s each on one H100."]}